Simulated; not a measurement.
{"title": "Electromigration barriers: the Rh vacancy in RhSi", "crystal": {"formula": "RhSi", "structure": "B20", "space group": "P2_13 (198)", "r²SCAN conventional cell's edges in Å, and its angles": [4.683, 4.683, 4.683, 90.0, 90.0, 90.0]}, "method": "Plane-wave PAW DFT in our DFT code, in a periodic cell of 128 sites, at the perfect crystal's lattice at 0 K, with no spin–orbit coupling or zero-point energy. The learned potential PET-MAD proposed the starting structures, and gives none of the values. Structures and vibrations are r²SCAN's, without spin, with 0.25 eV of Gaussian smearing and k-points about 0.24 Å⁻¹ apart. Energies are single points on an interpolated mesh that is three times as fine, extrapolated from 0.15 eV of smearing to none, each with a search for lower electronic and magnetic states at 0.34 Å⁻¹. PBEsol and RPBE take those structures, scaled to their own volumes of the crystal. The smooth cutoff's middle is 450 eV in r²SCAN and 360 eV in the others. Each energy is corrected to zero pressure, by r²SCAN's stress and bulk modulus.", "lab_check": "This method missed its lab check. The main method differed from the measured values of 12 energies of vacancies' formation and migration by 12% on average; 5 elements' activation energies of self-diffusion by 3% on average; 5 elements' diffusion coefficients at high temperatures by a factor of 6.9 on average (all too low); 7 tracers' activation energies in compounds by 27% on average (5 too high); and 4 tracers' diffusion coefficients in compounds by a factor of 110 on average (all too low). Those are in Al, Co, Cu, Mo, MoSi2, Ni2Si, Ni3Al, NiAl, TiAl and W, and we found no firm value for Ru, Rh or Ir. Only the compounds' tracers were outside our limits. Compounds were taken as exactly stoichiometric, though a slight excess of one element can move their energies by more than these misses.", "our_tests": "In r²SCAN, in five or six crystals of high symmetry, cells of over twice the size moved 24 single defects' formation energies by 2% on average (0.13 eV at most), and 10 vacancies' barriers by 2% (0.08 eV). One of those cells' 9 searches for an interstitial missed its lowest form, by 0.2 eV. Denser k-points moved such energies by under 1% on average, and prefactors by up to threefold. A second search, on another potential, repeated 20 of 20 defects' barriers, and VASP's single points differed on 13 by under 1% on average (0.04 eV at most). A search can still miss a lower form or route. ", "about": "As this defect travels it carries 1 Rh atom the other way. A migration barrier is the highest saddle of the lowest route found on which the defect advances without end, over the lowest form that has the same atoms, which needn't lie on that route. How much it carries depends on its number too, so the activation energy adds its formation energy, with atoms taken from or given to the bulk. That is an effective energy at 300 °C, with the chemical potentials that the bulk's single defects set at the exact composition. Rates are from classical harmonic transition-state theory, with the forms in equilibrium with each other, and are poor for barriers under about 0.15 eV. All methods use r²SCAN's vibrations of all the free atoms, in which any mode under 1.0 THz counts as that, but for a saddle's unstable one. Diffusion is that of a walk on the listed hops. A hop with no prefactor of its own takes that of r²SCAN's limiting one, and a form with no vibrations of its own takes the entropy of r²SCAN's lowest. The walk's count of parallel paths can be threefold off. The temperatures stand for a working chip, an accelerated test and the hottest step in making its wiring, at zero pressure. The current's force isn't calculated here. Lengths are in Å, volumes in Å³, charges in e and moments in μB. Bader charges are rough, and are left out where the program found their basins unstable.", "search": {"about": "The potential tried hops of near atoms of either element into an empty site, and of two in a chain where one alone fell back. The defect had to stay within about 5 Å across, with at most three further misplaced atoms or empty sites. It sought no saddle over 7 eV. r²SCAN screened the likely hops by single points, and refined the lowest routes by climbing-image elastic bands.", "on the potential": {"forms": 28, "elastic bands": 41}, "in r²SCAN": {"single points": 3, "relaxations": 1, "elastic bands": 1}}, "effective formation energy of its lowest form, eV": {"r²SCAN": 1.14, "PBEsol": 1.32, "RPBE": 1.02, "spread": "0.30 eV, or 26% of their mean size"}, "supercell": [[9.3657, 9.3657, 0.0], [9.3657, 0.0, 9.3657], [9.3657, -9.3657, 0.0]], "perfect crystal, in r²SCAN": {"Si": {"mean Bader charge": 0.81, "mean Bader volume": 10.2}, "Rh": {"mean Bader charge": -0.81, "mean Bader volume": 15.41}}, "forms, with energies over each method's lowest": [{"form": 1, "energy, eV": {"r²SCAN": 0.0, "PBEsol": 0.0, "RPBE": 0.0}, "in r²SCAN": {"parts": [{"part": "Rh vacancy", "neighbours": {"Si": "1 at 2.41, 3 at 2.43, 3 at 2.56", "Rh": "3 at 2.75, 3 at 2.83"}, "neighbours in the perfect cell": {"Si": "3 at 2.48, 4 at 2.53", "Rh": "6 at 2.89"}, "neighbours' mean Bader charges": {"Si": 0.84, "Rh": -0.91}}], "structure": {"elements, in order": "Si64Rh63", "positions": [[19.4969, 1.6059, 3.058], [10.9332, -6.2893, 0.7495], [3.1308, 0.7735, 1.655], [13.3618, -5.4721, 3.9094], [14.7921, 6.2879, 3.0819], [6.2863, -1.6021, 0.7376], [7.7589, -3.9327, 1.6065], [8.6186, -0.7317, 3.943], [5.3617, 1.6625, 3.0202], [6.2507, 3.028, 0.7891], [7.7729, 0.7436, 1.6102], [8.6262, 3.9452, 3.9449], [24.1548, 1.5979, 7.7606], [15.6466, -6.2932, 5.4315], [7.756, 0.7401, 6.277], [17.9926, -5.4238, 8.6272], [14.7651, -3.1069, 3.0768], [15.6544, -1.5926, 0.7407], [7.7525, 5.4088, 1.5982], [17.9931, -0.7443, 3.9425], [10.1157, -3.083, 3.0774], [10.9686, -1.6026, 0.741], [12.4564, -3.9094, 1.6065], [13.3185, -0.7411, 3.9443], [19.473, 6.2827, 7.7657], [10.9705, -1.5989, 5.4251], [12.4521, -3.9539, 6.2773], [13.3054, -0.7282, 8.6396], [10.1021, 1.6009, 3.085], [10.9683, 3.0845, 0.7388], [12.4497, 0.7421, 1.6018], [13.309, 3.9402, 3.9407], [10.1073, 1.6056, 7.7746], [10.957, 3.0764, 5.4175], [12.4478, 0.7358, 6.2755], [13.3137, 3.9335, 8.592], [10.104, 6.2813, 3.0826], [10.9782, 7.7714, 0.745], [12.4459, 5.4216, 1.5983], [13.3174, 8.617, 3.9394], [19.4688, -3.079, 7.7618], [20.337, -1.6001, 5.4214], [12.4481, 5.4214, 6.2855], [22.6793, -0.7347, 8.6156], [14.7896, -3.0798, 7.7672], [15.6496, -1.6032, 5.4271], [17.1284, -3.9471, 6.2828], [17.99, -0.7385, 8.6299], [14.7914, 1.5985, 3.0843], [15.6479, 3.0811, 0.7426], [17.1309, 0.7386, 1.6113], [17.9824, 3.9421, 3.9474], [14.7839, 1.6247, 7.7896], [15.6513, 3.0715, 5.4239], [17.1343, 0.7403, 6.2859], [17.9844, 3.9379, 8.6367], [14.7844, 6.2743, 7.7659], [15.6501, 7.7716, 5.4145], [17.1321, 5.4197, 6.2818], [17.989, 8.6235, 8.6291], [19.4744, 1.6003, 7.7626], [20.3467, 3.0846, 5.411], [21.8105, 0.738, 6.2848], [22.6712, 3.944, 8.6268], [12.4368, -7.7011, 3.9235], [11.1168, -5.388, 2.9668], [10.061, -8.6693, 0.7192], [8.6523, -1.6258, 1.6317], [7.7318, -3.048, 3.9725], [6.3094, -0.6959, 3.0362], [5.4008, -3.9668, 0.7155], [8.6548, 3.0578, 1.6351], [7.7205, 1.6464, 3.9679], [15.6308, -5.4126, 3.0182], [5.3598, 0.7589, 0.7296], [18.0159, -6.3146, 6.3109], [17.1042, -7.7337, 8.6595], [15.6745, -5.4003, 7.7444], [14.7435, -8.6507, 5.3788], [18.0138, -1.6354, 1.6331], [17.0885, -3.0769, 3.9624], [15.6744, -0.7223, 3.0603], [14.6737, -4.0926, 0.7051], [13.3572, -1.631, 1.6154], [12.4261, -3.0369, 3.9866], [11.0009, -0.7142, 3.0509], [10.0722, -3.9618, 0.7182], [13.3401, -1.6239, 6.3182], [12.4191, -3.0551, 8.6458], [11.0214, -0.6747, 7.7422], [10.0834, -3.9971, 5.3578], [13.3315, 3.0585, 1.6243], [12.4254, 1.6226, 3.9652], [10.991, 3.9673, 3.0594], [10.0859, 0.7154, 0.7174], [13.3225, 3.0328, 6.3138], [12.4124, 1.7163, 8.7759], [20.3518, -5.4011, 7.731], [10.0725, 0.7104, 5.3905], [3.9766, -1.6307, 1.6251], [12.4245, 6.304, 3.9675], [20.3679, -0.723, 3.0599], [10.0794, 5.4027, 0.712], [22.7047, -1.6279, 6.3087], [21.7909, -3.0479, 8.6447], [20.3517, -0.7192, 7.7398], [19.4469, -3.9619, 5.4021], [18.0088, -1.6188, 6.3015], [17.1092, -3.0571, 8.6446], [15.6696, -0.6986, 7.7596], [14.7669, -3.978, 5.4057], [8.6551, -6.2983, 1.6501], [17.1122, 1.6226, 3.9674], [15.6723, 3.9647, 3.0603], [14.7673, 0.7176, 0.7182], [18.0253, 3.0498, 6.3067], [17.1129, 1.623, 8.6608], [15.6936, 3.9638, 7.7196], [14.7673, 0.7155, 5.4052], [8.6683, -1.6439, 6.3269], [17.0649, 6.3065, 8.6799], [25.0454, -0.7075, 7.7309], [14.758, 5.3892, 5.3971], [13.3321, -6.3181, 6.3134], [21.7884, 1.6235, 8.6496], [20.353, 3.9708, 7.7379], [19.4669, 0.7204, 5.3813]]}}}], "hops, with energies likewise": [{"hop": 1, "from form": 1, "to form": 1, "moves": ["Rh goes 2.69 Å along about ⟨211⟩, from Rh's site to Rh's site"], "saddle, eV": {"r²SCAN": 2.81, "PBEsol": 2.87, "RPBE": 2.55}, "r²SCAN Vineyard prefactor from form 1, THz": 37.0}], "directions": {"in any direction": {"the hops in one period of r²SCAN's route, each in some orientation and sense": [1, 1], "limiting hop": {"r²SCAN": 1, "PBEsol": 1, "RPBE": 1}, "migration barrier, eV": {"r²SCAN": 2.81, "PBEsol": 2.87, "RPBE": 2.55, "spread": "0.32 eV, or 12% of their mean size"}, "activation energy, with its formation, eV": {"r²SCAN": 3.95, "PBEsol": 4.18, "RPBE": 3.57, "spread": "0.62 eV, or 16% of their mean size"}, "r²SCAN migration volume": 5.4, "rates": {"r²SCAN unstable mode, i THz": 2.7, "r²SCAN Vineyard prefactor from form 1, in the fixed cell, THz": 37.0, "prefactor with thermal expansion, as used, THz": 800.0, "log10 of the passages over one such saddle each way, per second, over the number of defects in the lowest form": {"100 °C": {"r²SCAN": -23.1, "PBEsol": -23.8, "RPBE": -19.5, "spread": 4.3}, "300 °C": {"r²SCAN": -9.8, "PBEsol": -10.3, "RPBE": -7.5, "spread": 2.8}, "400 °C": {"r²SCAN": -6.2, "PBEsol": -6.6, "RPBE": -4.2, "spread": 2.4}}}, "log10 of the defect's own diffusion coefficient at 300 °C, in cm²/s": {"r²SCAN": -24.9, "PBEsol": -25.4, "RPBE": -22.6}, "limiting saddle, in r²SCAN": {"moving atoms": [{"element": "Rh", "off the straight line": 0.53, "neighbours": {"Si": "1 at 2.20, 1 at 2.36, 1 at 2.44, 1 at 2.49, 1 at 2.61", "Rh": "1 at 2.67"}, "Bader charge": -0.93, "Bader volume": 18.1}], "structure": {"elements, in order": "Si64Rh63", "positions": [[19.4964, 1.5991, 3.0474], [10.9161, -6.2895, 0.7187], [3.1329, 0.7682, 1.6186], [12.876, -5.3431, 4.3763], [14.8014, 6.2811, 3.0732], [6.3019, -1.603, 0.7193], [7.7672, -3.9429, 1.5875], [8.6304, -0.7368, 3.9284], [5.3874, 1.5279, 3.0208], [6.3198, 3.0823, 0.7931], [7.7577, 0.7654, 1.6115], [8.6177, 3.9935, 3.8812], [24.1709, 1.584, 7.7734], [15.5674, -6.2757, 5.3824], [7.7522, 0.7595, 6.2573], [17.9907, -5.4225, 8.6021], [14.8873, -3.1514, 3.0085], [15.6795, -1.596, 0.7243], [7.7359, 5.3698, 1.6267], [18.009, -0.7409, 3.9358], [10.0933, -3.0807, 3.061], [10.9761, -1.6233, 0.7417], [12.571, -4.0, 1.642], [13.3329, -0.7461, 3.9298], [19.4665, 6.2907, 7.7717], [10.9585, -1.5836, 5.4138], [12.421, -3.8831, 6.3676], [13.3213, -0.7201, 8.6239], [10.0924, 1.6084, 3.0747], [10.9747, 3.0729, 0.7475], [12.4612, 0.7227, 1.6085], [13.3186, 3.9367, 3.9353], [10.1076, 1.6134, 7.7472], [10.9484, 3.0782, 5.3896], [12.4543, 0.7419, 6.2629], [13.3344, 3.9489, 8.5457], [10.1311, 6.2864, 3.0654], [10.9814, 7.7751, 0.7394], [12.4562, 5.4243, 1.5994], [13.3275, 8.6195, 3.9333], [19.4786, -3.0928, 7.7554], [20.3436, -1.6079, 5.4137], [12.4525, 5.4204, 6.2781], [22.6807, -0.7611, 8.6313], [14.8108, -3.0869, 7.7488], [15.6596, -1.6125, 5.4084], [17.1291, -3.9742, 6.2503], [17.9904, -0.7457, 8.6225], [14.7995, 1.59, 3.0785], [15.6523, 3.0789, 0.7279], [17.1414, 0.7265, 1.5966], [17.9754, 3.9371, 3.9356], [14.7877, 1.6301, 7.7874], [15.6506, 3.0664, 5.4057], [17.1349, 0.7275, 6.2778], [17.9835, 3.9449, 8.6308], [14.8116, 6.2964, 7.7282], [15.6609, 7.7662, 5.4179], [17.1366, 5.4275, 6.2788], [18.0045, 8.6251, 8.6184], [19.4662, 1.5845, 7.7859], [20.2745, 3.0076, 5.4875], [21.8057, 0.7166, 6.303], [22.6604, 3.9452, 8.6728], [12.4656, -7.7085, 3.8806], [10.9977, -5.3931, 2.981], [10.0671, -8.6678, 0.6983], [8.6494, -1.6301, 1.6172], [7.7456, -3.0598, 3.9614], [6.3378, -0.7121, 3.0466], [5.4098, -3.9639, 0.7069], [8.6393, 3.0774, 1.6471], [7.6383, 1.743, 3.9573], [14.3695, -5.5241, 2.7673], [5.3856, 0.7217, 0.7002], [18.0145, -6.306, 6.2868], [17.1108, -7.7389, 8.6423], [15.6732, -5.3949, 7.7337], [14.74, -8.6669, 5.3965], [18.0338, -1.6387, 1.6355], [17.09, -3.092, 3.9433], [15.6936, -0.7274, 3.0515], [14.8086, -4.0009, 0.6238], [13.3737, -1.6667, 1.6324], [12.361, -3.0157, 4.0135], [11.0007, -0.7138, 3.0305], [10.0788, -3.9823, 0.7076], [13.3631, -1.6383, 6.3077], [12.4226, -3.0373, 8.6598], [11.0341, -0.6626, 7.7167], [10.0702, -4.0064, 5.3866], [13.348, 3.049, 1.6229], [12.4319, 1.6104, 3.9544], [11.0124, 3.9634, 3.0452], [10.0684, 0.7117, 0.727], [13.3248, 3.0357, 6.2828], [12.423, 1.7275, 8.7609], [20.3516, -5.4088, 7.7049], [10.0522, 0.7218, 5.354], [3.994, -1.6333, 1.6195], [12.4403, 6.3075, 3.9568], [20.3841, -0.7087, 3.0492], [10.0879, 5.3974, 0.7195], [22.6971, -1.6334, 6.3112], [21.7959, -3.075, 8.6638], [20.3481, -0.7371, 7.7488], [19.4647, -3.9549, 5.3801], [18.0202, -1.6378, 6.2845], [17.1188, -3.0637, 8.6282], [15.6852, -0.7102, 7.7299], [14.7691, -4.0048, 5.3393], [8.6308, -6.3115, 1.6149], [17.1232, 1.6122, 3.9545], [15.6758, 3.9609, 3.0549], [14.7757, 0.6994, 0.7168], [18.0038, 3.0386, 6.3044], [17.1159, 1.6196, 8.6526], [15.698, 3.9531, 7.6994], [14.7734, 0.7136, 5.396], [8.6706, -1.6236, 6.3016], [17.116, 6.3185, 8.6396], [25.0581, -0.7099, 7.7264], [14.7705, 5.3977, 5.39], [13.2937, -6.3474, 6.429], [21.7754, 1.59, 8.685], [20.3399, 3.9619, 7.7678], [19.476, 0.7112, 5.3895]]}}}}, "for reference, copper's vacancy, calculated alike": {"migration barrier, eV": {"r²SCAN": 0.81, "PBEsol": 0.82, "RPBE": 0.69}, "activation energy, with its formation, eV": {"r²SCAN": 1.96, "PBEsol": 2.07, "RPBE": 1.68}}, "run_times": ["r²SCAN relaxation of the crystal, and its stresses in each functional, in our DFT code (8 atoms): 77 s on 16 vCPUs (AMD EPYC).", "r²SCAN relaxation in our DFT code, 2 runs (127 to 128 atoms): 17 to 83 s each on 16 vCPUs (AMD EPYC).", "r²SCAN single point, with a search for lower electronic states, in our DFT code, 2 runs (127 to 128 atoms): 447 to 478 s each on 16 vCPUs (AMD EPYC).", "PBEsol single point, with a search for lower electronic states, in our DFT code, 2 runs (127 to 128 atoms): 218 to 236 s each on 16 vCPUs (AMD EPYC).", "RPBE single point, with a search for lower electronic states, in our DFT code, 2 runs (127 to 128 atoms): 205 to 263 s each on 16 vCPUs (AMD EPYC, Intel Xeon).", "r²SCAN vibrations in our DFT code, 4 runs (127 to 128 atoms): 20 to 1,001 s each on one H200.", "search for forms and paths on a learned potential (127 atoms): 838 s on 16 vCPUs (AMD EPYC).", "r²SCAN single points on proposed structures in our DFT code (127 atoms): 124 s on 16 vCPUs (AMD EPYC).", "r²SCAN climbing-image elastic band in our DFT code (127 atoms): 38 s on one H200.", "r²SCAN single point, with a search for lower electronic states, in our DFT code (127 atoms): 28 s on one H200.", "PBEsol single point, with a search for lower electronic states, in our DFT code (127 atoms): 15 s on one H200.", "RPBE single point, with a search for lower electronic states, in our DFT code (127 atoms): 16 s on one H200."]}